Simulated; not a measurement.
{"series": "On CoCl₂(10-14), one Co atom takes 2 of a neutral base", "what_changes": "the ligand", "about": "These values are gathered from the members' own records, and the series may have further members that aren't given here. A pair of members is compared in the methods that have both. The methods disagree on it if two put it in opposite orders, each by more than any stated margin, and it's otherwise too close to tell if one is within that margin. Signs are counted likewise. A percentage is null where the mean size is within the margin. Agreement between methods doesn't show that they're right.", "quantities": [{"quantity": "the energy to take up the last ligand, in eV", "methods_and_checks": ["A model of a step in thermal atomic layer etching. Materials and reagents are varied systematically, so this pair needn't be a known or workable etch. Each value is the energy of its equation's right side less the left, so a large positive one is a very unfavourable step. What isn't in square brackets is a gas. Each gas is the one written molecule, though some would condense or form dimers, as those of Al and Ga do strongly. Plane-wave PAW DFT, with no zero-point terms. Learned potentials proposed the structures, r²SCAN+rVV10 converged them, and any other method is a single point on those. RPBE has no dispersion term, so can put a state that dispersion binds, as it does a large adsorbed molecule, far too high. This sort of step hasn't been checked against measurements on surfaces. With two or more ligands on the atom, one search alone can miss a far lower form. "], "members": [{"member": "CH₃CN", "note": "[Co with 1 CH₃CN] + CH₃CN → [Co with 2 CH₃CN]. With 2 CH₃CN, a form with a ligand on a neighbouring atom may lie lower. With 2 CH₃CN, 1 of the surface's own Cl has gone to a new site, and that state's energy includes this, on which the methods can differ much. HSE06-D3(BJ) is less sure here.", "r²SCAN+rVV10": -0.66, "HSE06-D3(BJ)": -0.54, "rev-vdW-DF2": -0.6, "RPBE": 0.08, "ωB97M-V": -0.59}, {"member": "CO", "note": "[Co with 1 CO] + CO → [Co with 2 CO]. In r²SCAN+rVV10 another spin of the surface lies within 0.3 eV, which the other methods didn't calculate and may prefer. With 2 CO, a form with a ligand on a neighbouring atom may lie lower. The Co ion's spin changes, on which methods differ much. HSE06-D3(BJ) is less sure here.", "r²SCAN+rVV10": -0.14, "HSE06-D3(BJ)": 0.71, "rev-vdW-DF2": -0.9, "RPBE": -0.66, "ωB97M-V": 1.04}, {"member": "NH₃", "note": "[Co with 1 NH₃] + NH₃ → [Co with 2 NH₃]. With 2 NH₃, a form with a ligand on a neighbouring atom may lie lower. With 2 NH₃, 1 of the surface's own Cl has gone to a new site, and that state's energy includes this, on which the methods can differ much. HSE06-D3(BJ) is less sure here.", "r²SCAN+rVV10": -0.79, "HSE06-D3(BJ)": -0.73, "RPBE": -0.34}, {"member": "NMe₃", "note": "[Co with 1 NMe₃] + NMe₃ → [Co with 2 NMe₃]. With 2 NMe₃, a form with a ligand on a neighbouring atom may lie lower. With 2 NMe₃, 2 of the surface's own Cl have gone to new sites, and that state's energy includes this, on which the methods can differ much. NMe₃ is trimethylamine. HSE06-D3(BJ) is less sure here.", "r²SCAN+rVV10": -0.36, "HSE06-D3(BJ)": -0.24, "rev-vdW-DF2": -0.41, "RPBE": 0.55, "ωB97M-V": -0.3}, {"member": "N₂H₄", "note": "[Co with 1 N₂H₄] + N₂H₄ → [Co with 2 N₂H₄]. With 1 N₂H₄, 1 of the surface's own Cl has gone to a new site, and that state's energy includes this, on which the methods can differ much. With 2 N₂H₄, 1 of the surface's own Cl has gone to a new site, and that state's energy includes this, on which the methods can differ much. HSE06-D3(BJ), RPBE and rev-vdW-DF2 are less sure here.", "r²SCAN+rVV10": -1.54, "HSE06-D3(BJ)": -1.45, "rev-vdW-DF2": -1.32, "RPBE": -0.76}, {"member": "PEt₃", "note": "[Co with 1 PEt₃] + PEt₃ → [Co with 2 PEt₃]. In r²SCAN+rVV10 another spin of the surface lies within 0.3 eV, which the other methods didn't calculate and may prefer. With 2 PEt₃, a form with a ligand on a neighbouring atom may lie lower. With 2 PEt₃, the Co atom has moved 2.0 Å from its site, and is already partly removed. PEt₃ is triethylphosphine. HSE06-D3(BJ) and rev-vdW-DF2 are less sure here. Its own record lists a doubt.", "r²SCAN+rVV10": -0.68, "HSE06-D3(BJ)": -0.6, "rev-vdW-DF2": -0.8, "RPBE": 0.19}, {"member": "THF", "note": "[Co with 1 THF] + THF → [Co with 2 THF]. With 2 THF, a form with a ligand on a neighbouring atom may lie lower. With 2 THF, 1 of the surface's own Cl has gone to a new site, and that state's energy includes this, on which the methods can differ much. THF is tetrahydrofuran. HSE06-D3(BJ) is less sure here.", "r²SCAN+rVV10": -0.48, "HSE06-D3(BJ)": -0.33, "rev-vdW-DF2": -0.47, "RPBE": 0.54}, {"member": "py", "note": "[Co with 1 py] + pyridine → [Co with 2 py]. With 2 py, a form with a ligand on a neighbouring atom may lie lower. With 2 py, 1 of the surface's own Cl has gone to a new site, and that state's energy includes this, on which the methods can differ much. py is pyridine. HSE06-D3(BJ) is less sure here.", "r²SCAN+rVV10": -0.54, "HSE06-D3(BJ)": -0.44, "rev-vdW-DF2": -0.6, "RPBE": 0.4}]}, {"quantity": "the energy for the atom to leave with its ligands, in eV", "methods_and_checks": ["A model of a step in thermal atomic layer etching. Materials and reagents are varied systematically, so this pair needn't be a known or workable etch. Each value is the energy of its equation's right side less the left, so a large positive one is a very unfavourable step. What isn't in square brackets is a gas. Each gas is the one written molecule, though some would condense or form dimers, as those of Al and Ga do strongly. Plane-wave PAW DFT, with no zero-point terms. Learned potentials proposed the structures, r²SCAN+rVV10 converged them, and any other method is a single point on those. RPBE has no dispersion term, so can put a state that dispersion binds, as it does a large adsorbed molecule, far too high. This sort of step hasn't been checked against measurements on surfaces. With two or more ligands on the atom, one search alone can miss a far lower form. "], "members": [{"member": "CH₃CN", "note": "[Co with 2 CH₃CN] → [vacancy] + CoCl₂(CH₃CN)₂. With 2 CH₃CN, a form with a ligand on a neighbouring atom may lie lower. With 2 CH₃CN, 1 of the surface's own Cl has gone to a new site, and that state's energy includes this, on which the methods can differ much. HSE06-D3(BJ) is less sure here.", "r²SCAN+rVV10": 2.37, "HSE06-D3(BJ)": 2.58, "rev-vdW-DF2": 1.66, "RPBE": -0.22, "ωB97M-V": 2.89}, {"member": "CO", "note": "[Co with 2 CO] → [vacancy] + CoCl₂(CO)₂. With 2 CO, a form with a ligand on a neighbouring atom may lie lower. In r²SCAN+rVV10 another spin of the surface lies within 0.3 eV, which the other methods didn't calculate and may prefer. In r²SCAN+rVV10 another spin of CoCl₂(CO)₂ lies within 0.3 eV, which the other methods didn't calculate and may prefer. HSE06-D3(BJ) is less sure here.", "r²SCAN+rVV10": 1.66, "HSE06-D3(BJ)": 1.53, "rev-vdW-DF2": 1.37, "RPBE": 0.16, "ωB97M-V": 1.56}, {"member": "NH₃", "note": "[Co with 2 NH₃] → [vacancy] + CoCl₂(NH₃)₂. With 2 NH₃, a form with a ligand on a neighbouring atom may lie lower. With 2 NH₃, 1 of the surface's own Cl has gone to a new site, and that state's energy includes this, on which the methods can differ much. In r²SCAN+rVV10 another spin of CoCl₂(NH₃)₂ lies within 0.3 eV, which the other methods didn't calculate and may prefer. HSE06-D3(BJ) is less sure here.", "r²SCAN+rVV10": 2.44, "HSE06-D3(BJ)": 2.52, "rev-vdW-DF2": 1.85, "RPBE": 0.22, "ωB97M-V": 2.7}, {"member": "NMe₃", "note": "[Co with 2 NMe₃] → [vacancy] + CoCl₂(NMe₃)₂. With 2 NMe₃, a form with a ligand on a neighbouring atom may lie lower. With 2 NMe₃, 2 of the surface's own Cl have gone to new sites, and that state's energy includes this, on which the methods can differ much. HSE06-D3(BJ) is less sure here.", "r²SCAN+rVV10": 1.62, "HSE06-D3(BJ)": 1.75, "rev-vdW-DF2": 1.17, "RPBE": -0.89, "ωB97M-V": 1.94}, {"member": "N₂H₄", "note": "[Co with 2 N₂H₄] → [vacancy] + CoCl₂(N₂H₄)₂. With 2 N₂H₄, 1 of the surface's own Cl has gone to a new site, and that state's energy includes this, on which the methods can differ much. In r²SCAN+rVV10 another spin of CoCl₂(N₂H₄)₂ lies within 0.3 eV, which the other methods didn't calculate and may prefer. HSE06-D3(BJ), RPBE and rev-vdW-DF2 are less sure here.", "r²SCAN+rVV10": 3.11, "HSE06-D3(BJ)": 3.18, "rev-vdW-DF2": 2.49, "RPBE": 0.42}, {"member": "PEt₃", "note": "[Co with 2 PEt₃] → [vacancy] + CoCl₂(PEt₃)₂. With 2 PEt₃, a form with a ligand on a neighbouring atom may lie lower. In r²SCAN+rVV10 another spin of the surface lies within 0.3 eV, which the other methods didn't calculate and may prefer. With 2 PEt₃, the Co atom has moved 2.0 Å from its site, and is already partly removed. In r²SCAN+rVV10 another spin of CoCl₂(PEt₃)₂ lies within 0.3 eV, which the other methods didn't calculate and may prefer. HSE06-D3(BJ) and rev-vdW-DF2 are less sure here. Its own record lists a doubt.", "r²SCAN+rVV10": 1.93, "HSE06-D3(BJ)": 2.21, "rev-vdW-DF2": 1.48, "RPBE": -0.87, "ωB97M-V": 2.39}, {"member": "THF", "note": "[Co with 2 THF] → [vacancy] + CoCl₂(THF)₂. With 2 THF, a form with a ligand on a neighbouring atom may lie lower. With 2 THF, 1 of the surface's own Cl has gone to a new site, and that state's energy includes this, on which the methods can differ much. HSE06-D3(BJ) is less sure here.", "r²SCAN+rVV10": 2.24, "HSE06-D3(BJ)": 2.32, "rev-vdW-DF2": 1.77, "RPBE": -0.35}, {"member": "py", "note": "[Co with 2 py] → [vacancy] + CoCl₂(py)₂. With 2 py, a form with a ligand on a neighbouring atom may lie lower. With 2 py, 1 of the surface's own Cl has gone to a new site, and that state's energy includes this, on which the methods can differ much. HSE06-D3(BJ) is less sure here.", "r²SCAN+rVV10": 1.94, "HSE06-D3(BJ)": 2.08, "rev-vdW-DF2": 1.43}]}, {"quantity": "the energy of the whole removal from this site, in eV", "methods_and_checks": ["A model of a step in thermal atomic layer etching. Materials and reagents are varied systematically, so this pair needn't be a known or workable etch. Each value is the energy of its equation's right side less the left, so a large positive one is a very unfavourable step. What isn't in square brackets is a gas. Each gas is the one written molecule, though some would condense or form dimers, as those of Al and Ga do strongly. Plane-wave PAW DFT, with no zero-point terms. Learned potentials proposed the structures, r²SCAN+rVV10 converged them, and any other method is a single point on those. RPBE has no dispersion term, so can put a state that dispersion binds, as it does a large adsorbed molecule, far too high. This sort of step hasn't been checked against measurements on surfaces. With two or more ligands on the atom, one search alone can miss a far lower form. "], "members": [{"member": "CH₃CN", "note": "[surface] + 2 CH₃CN → [vacancy] + CoCl₂(CH₃CN)₂. HSE06-D3(BJ) is less sure here.", "r²SCAN+rVV10": 0.88, "HSE06-D3(BJ)": 1.27, "rev-vdW-DF2": 0.34, "RPBE": -0.42, "ωB97M-V": 1.51}, {"member": "CO", "note": "[surface] + 2 CO → [vacancy] + CoCl₂(CO)₂. In r²SCAN+rVV10 another spin of CoCl₂(CO)₂ lies within 0.3 eV, which the other methods didn't calculate and may prefer. The Co ion's spin changes, on which methods differ much. HSE06-D3(BJ) is less sure here.", "r²SCAN+rVV10": 0.89, "HSE06-D3(BJ)": 1.84, "rev-vdW-DF2": -0.21, "RPBE": -0.79, "ωB97M-V": 2.3}, {"member": "NH₃", "note": "[surface] + 2 NH₃ → [vacancy] + CoCl₂(NH₃)₂. In r²SCAN+rVV10 another spin of CoCl₂(NH₃)₂ lies within 0.3 eV, which the other methods didn't calculate and may prefer. HSE06-D3(BJ) is less sure here.", "r²SCAN+rVV10": 0.5, "HSE06-D3(BJ)": 0.72, "rev-vdW-DF2": 0.08, "RPBE": -0.73, "ωB97M-V": 0.83}, {"member": "NMe₃", "note": "[surface] + 2 NMe₃ → [vacancy] + CoCl₂(NMe₃)₂. HSE06-D3(BJ) is less sure here.", "r²SCAN+rVV10": 0.09, "HSE06-D3(BJ)": 0.41, "rev-vdW-DF2": -0.28, "RPBE": -0.54, "ωB97M-V": 0.4}, {"member": "N₂H₄", "note": "[surface] + 2 N₂H₄ → [vacancy] + CoCl₂(N₂H₄)₂. In r²SCAN+rVV10 another spin of CoCl₂(N₂H₄)₂ lies within 0.3 eV, which the other methods didn't calculate and may prefer. HSE06-D3(BJ), RPBE and rev-vdW-DF2 are less sure here.", "r²SCAN+rVV10": 0.17, "HSE06-D3(BJ)": 0.52, "rev-vdW-DF2": -0.22, "RPBE": -0.85, "ωB97M-V": 0.61}, {"member": "PEt₃", "note": "[surface] + 2 PEt₃ → [vacancy] + CoCl₂(PEt₃)₂. In r²SCAN+rVV10 another spin of CoCl₂(PEt₃)₂ lies within 0.3 eV, which the other methods didn't calculate and may prefer. HSE06-D3(BJ) and rev-vdW-DF2 are less sure here. Its own record lists a doubt.", "r²SCAN+rVV10": -0.39, "HSE06-D3(BJ)": -0.03, "rev-vdW-DF2": -0.91, "RPBE": -1.16, "ωB97M-V": 0.27}, {"member": "THF", "note": "[surface] + 2 THF → [vacancy] + CoCl₂(THF)₂. HSE06-D3(BJ) is less sure here.", "HSE06-D3(BJ)": 1.06, "rev-vdW-DF2": 0.41, "RPBE": 0.02, "ωB97M-V": 1.01}, {"member": "py", "note": "[surface] + 2 pyridine → [vacancy] + CoCl₂(py)₂. HSE06-D3(BJ) is less sure here.", "r²SCAN+rVV10": 0.12, "HSE06-D3(BJ)": 0.41, "rev-vdW-DF2": -0.34, "RPBE": -0.86, "ωB97M-V": 0.53}]}, {"quantity": "the energy of the whole removal from the bulk crystal, in eV", "methods_and_checks": ["A model of a step in thermal atomic layer etching. Materials and reagents are varied systematically, so this pair needn't be a known or workable etch. Each value is the energy of its equation's right side less the left, so a large positive one is a very unfavourable step. What isn't in square brackets is a gas. Each gas is the one written molecule, though some would condense or form dimers, as those of Al and Ga do strongly. Plane-wave PAW DFT, with no zero-point terms. Learned potentials proposed the structures, r²SCAN+rVV10 converged them, and any other method is a single point on those. RPBE has no dispersion term, so can put a state that dispersion binds, as it does a large adsorbed molecule, far too high. This sort of step hasn't been checked against measurements on surfaces. With two or more ligands on the atom, one search alone can miss a far lower form. "], "members": [{"member": "CH₃CN", "note": "[Co's share of the crystal] + 2 CH₃CN → CoCl₂(CH₃CN)₂.", "r²SCAN+rVV10": 0.33, "HSE06-D3(BJ)": 0.6, "rev-vdW-DF2": 0.11, "RPBE": -0.52, "ωB97M-V": 0.78}, {"member": "CO", "note": "[Co's share of the crystal] + 2 CO → CoCl₂(CO)₂. In r²SCAN+rVV10 another spin of CoCl₂(CO)₂ lies within 0.3 eV, which the other methods didn't calculate and may prefer. The Co ion's spin changes, on which methods differ much.", "r²SCAN+rVV10": 0.34, "HSE06-D3(BJ)": 1.16, "rev-vdW-DF2": -0.44, "RPBE": -0.9, "ωB97M-V": 1.57}, {"member": "NH₃", "note": "[Co's share of the crystal] + 2 NH₃ → CoCl₂(NH₃)₂. In r²SCAN+rVV10 another spin of CoCl₂(NH₃)₂ lies within 0.3 eV, which the other methods didn't calculate and may prefer.", "r²SCAN+rVV10": -0.05, "HSE06-D3(BJ)": 0.04, "rev-vdW-DF2": -0.15, "RPBE": -0.84, "ωB97M-V": 0.1}, {"member": "NMe₃", "note": "[Co's share of the crystal] + 2 NMe₃ → CoCl₂(NMe₃)₂.", "r²SCAN+rVV10": -0.46, "HSE06-D3(BJ)": -0.26, "rev-vdW-DF2": -0.51, "RPBE": -0.65, "ωB97M-V": -0.33}, {"member": "N₂H₄", "note": "[Co's share of the crystal] + 2 N₂H₄ → CoCl₂(N₂H₄)₂. In r²SCAN+rVV10 another spin of CoCl₂(N₂H₄)₂ lies within 0.3 eV, which the other methods didn't calculate and may prefer.", "r²SCAN+rVV10": -0.37, "HSE06-D3(BJ)": -0.15, "rev-vdW-DF2": -0.46, "RPBE": -0.96, "ωB97M-V": -0.12}, {"member": "PEt₃", "note": "[Co's share of the crystal] + 2 PEt₃ → CoCl₂(PEt₃)₂. In r²SCAN+rVV10 another spin of CoCl₂(PEt₃)₂ lies within 0.3 eV, which the other methods didn't calculate and may prefer. Its own record lists a doubt.", "r²SCAN+rVV10": -0.93, "HSE06-D3(BJ)": -0.7, "rev-vdW-DF2": -1.15, "RPBE": -1.26, "ωB97M-V": -0.46}, {"member": "THF", "note": "[Co's share of the crystal] + 2 THF → CoCl₂(THF)₂.", "r²SCAN+rVV10": 0.2, "HSE06-D3(BJ)": 0.39, "rev-vdW-DF2": 0.18, "RPBE": -0.09, "ωB97M-V": 0.28}, {"member": "py", "note": "[Co's share of the crystal] + 2 pyridine → CoCl₂(py)₂.", "r²SCAN+rVV10": -0.43, "HSE06-D3(BJ)": -0.27, "rev-vdW-DF2": -0.57, "RPBE": -0.96, "ωB97M-V": -0.2}], "agreement": {"margin": 0.03, "all methods but RPBE": {"on_each_member's_sign": {"agree": 6, "disagree": 2}, "on_each_pair's_order": {"agree": 22, "disagree": 5, "too_close_to_tell": 1}}, "all methods": {"on_each_member's_sign": {"agree": 4, "disagree": 4}, "on_each_pair's_order": {"agree": 18, "disagree": 8, "too_close_to_tell": 2}}, "HSE06-D3(BJ) against r²SCAN+rVV10": {"on_each_member's_sign": {"agree": 7, "disagree": 1}, "on_each_pair's_order": {"agree": 26, "disagree": 0, "too_close_to_tell": 2}, "mean_difference": 0.272, "mean_absolute_difference_as_percent_of_the_mean_size": 70.1, "mean_absolute_difference_in_changes_between_members_as_percent_of_their_mean_size": 38.5}, "rev-vdW-DF2 against r²SCAN+rVV10": {"on_each_member's_sign": {"agree": 7, "disagree": 1}, "on_each_pair's_order": {"agree": 22, "disagree": 3, "too_close_to_tell": 3}, "mean_difference": -0.202, "mean_absolute_difference_as_percent_of_the_mean_size": 52.1, "mean_absolute_difference_in_changes_between_members_as_percent_of_their_mean_size": 43.9}, "ωB97M-V against r²SCAN+rVV10": {"on_each_member's_sign": {"agree": 7, "disagree": 1}, "on_each_pair's_order": {"agree": 26, "disagree": 0, "too_close_to_tell": 2}, "mean_difference": 0.374, "mean_absolute_difference_as_percent_of_the_mean_size": 96.1, "mean_absolute_difference_in_changes_between_members_as_percent_of_their_mean_size": 70.9}, "RPBE against r²SCAN+rVV10": {"on_each_member's_sign": {"agree": 5, "disagree": 3}, "on_each_pair's_order": {"agree": 19, "disagree": 6, "too_close_to_tell": 3}, "mean_difference": -0.601, "mean_absolute_difference_as_percent_of_the_mean_size": 154.7, "mean_absolute_difference_in_changes_between_members_as_percent_of_their_mean_size": 77.0}}}]}